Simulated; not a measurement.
{"series": "added HF, on fluorinated monoclinic HfO₂(001), with 7.6 bridging F per nm²", "what_changes": "the coverage", "about": "These values are gathered from the members' own records, and the series may have further members that aren't given here. A pair of members is compared in the methods that have both. The methods disagree on it if two put it in opposite orders, each by more than any stated margin, and it's otherwise too close to tell if one is within that margin. Signs are counted likewise. A percentage is null where the mean size is within the margin. Agreement between methods doesn't show that they're right.", "quantities": [{"quantity": "the mean energy of HF(g) → HF(surface, split or whole), in eV", "methods_and_checks": ["r²SCAN+rVV10, on the lowest structures that a search on learned potentials and DFT's relaxations found. A mean or a change counts from the starting surface. RPBE, rev-vdW-DF2 and HSE06 are single points on the r²SCAN+rVV10 structures and lattice, and of those only rev-vdW-DF2 has dispersion. The cell keeps the untreated lattice, so a modified layer can be strained. Energies have no zero-point, thermal or spin–orbit terms, and none is a barrier. These values haven't been checked against measurements. "], "members": [{"member": "0.9 per nm², or 1/4 for each (1×1) cell of the unreconstructed face", "note": "The added atoms lie on the surface, and break none of its back bonds. Still whole: 0 of the 1 HF. Its own record lists a doubt.", "r²SCAN+rVV10": -1.67, "RPBE": -0.99, "rev-vdW-DF2": -1.43, "HSE06": -1.39}, {"member": "1.9 per nm², or 1/2 for each (1×1) cell of the unreconstructed face", "note": "The added atoms lie on the surface, and break none of its back bonds. Still whole: 0 of the 2 HF. Its own record lists a doubt.", "r²SCAN+rVV10": -1.79, "RPBE": -1.06, "rev-vdW-DF2": -1.55, "HSE06": -1.49}, {"member": "3.8 per nm², or 1 for each (1×1) cell of the unreconstructed face", "note": "The added atoms lie on the surface, and break none of its back bonds. Still whole: 0 of the 4 HF. Its own record lists a doubt.", "r²SCAN+rVV10": -1.74, "RPBE": -1.01, "rev-vdW-DF2": -1.5, "HSE06": -1.45}, {"member": "5.7 per nm², or 3/2 for each (1×1) cell of the unreconstructed face", "note": "Back bonds broken in the cell: 2. Added atoms that lie beneath a neighbour, other than H on N, O or a halogen: 0. Still whole: 0 of the 6 HF. Formed, and still on the surface: 2 H₂O (2 bonded to an atom of the surface). Its own record lists a doubt.", "r²SCAN+rVV10": -1.6, "RPBE": -0.81, "rev-vdW-DF2": -1.35, "HSE06": -1.26}, {"member": "7.6 per nm², or 2 for each (1×1) cell of the unreconstructed face", "note": "Back bonds broken in the cell: 4. Added atoms that lie beneath a neighbour, other than H on N, O or a halogen: 0. Still whole: 0 of the 8 HF. Formed, and still on the surface: 4 H₂O (4 bonded to an atom of the surface). Its own record lists a doubt.", "r²SCAN+rVV10": -1.53, "RPBE": -0.75, "rev-vdW-DF2": -1.29, "HSE06": -1.17}], "agreement": {"margin": 0.03, "all methods": {"on_each_member's_sign": {"agree": 5, "disagree": 0}, "on_each_pair's_order": {"agree": 9, "disagree": 0, "too_close_to_tell": 1}}, "RPBE against r²SCAN+rVV10": {"on_each_member's_sign": {"agree": 5, "disagree": 0}, "on_each_pair's_order": {"agree": 9, "disagree": 0, "too_close_to_tell": 1}, "mean_difference": 0.742, "mean_absolute_difference_as_percent_of_the_mean_size": 44.5, "mean_absolute_difference_in_changes_between_members_as_percent_of_their_mean_size": 40.9}, "rev-vdW-DF2 against r²SCAN+rVV10": {"on_each_member's_sign": {"agree": 5, "disagree": 0}, "on_each_pair's_order": {"agree": 10, "disagree": 0}, "mean_difference": 0.242, "mean_absolute_difference_as_percent_of_the_mean_size": 14.5, "mean_absolute_difference_in_changes_between_members_as_percent_of_their_mean_size": 3.0}, "HSE06 against r²SCAN+rVV10": {"on_each_member's_sign": {"agree": 5, "disagree": 0}, "on_each_pair's_order": {"agree": 10, "disagree": 0}, "mean_difference": 0.314, "mean_absolute_difference_as_percent_of_the_mean_size": 18.8, "mean_absolute_difference_in_changes_between_members_as_percent_of_their_mean_size": 31.8}}}, {"quantity": "the rise of the vacuum level over the slab's inside, in eV", "methods_and_checks": [{"for": ["0.9 per nm², or 1/4 for each (1×1) cell of the unreconstructed face", "1.9 per nm², or 1/2 for each (1×1) cell of the unreconstructed face", "3.8 per nm², or 1 for each (1×1) cell of the unreconstructed face"], "about": "r²SCAN+rVV10, on the lowest structures that a search on learned potentials and DFT's relaxations found. A mean or a change counts from the starting surface. RPBE, rev-vdW-DF2 and HSE06 are single points on the r²SCAN+rVV10 structures and lattice, and of those only rev-vdW-DF2 has dispersion. The cell keeps the untreated lattice, so a modified layer can be strained. Energies have no zero-point, thermal or spin–orbit terms, and none is a barrier. These values haven't been checked against measurements. "}, {"for": ["5.7 per nm², or 3/2 for each (1×1) cell of the unreconstructed face", "7.6 per nm², or 2 for each (1×1) cell of the unreconstructed face"], "about": "r²SCAN+rVV10, on the lowest structures that a search on learned potentials and DFT's relaxations found. A mean or a change counts from the starting surface. RPBE, rev-vdW-DF2 and HSE06 are single points on the r²SCAN+rVV10 structures and lattice, and of those only rev-vdW-DF2 has dispersion. The cell keeps the untreated lattice, so a modified layer can be strained. Energies have no zero-point, thermal or spin–orbit terms, and none is a barrier. These values haven't been checked against measurements. A rebuilt layer's shift of levels depends on the structure that its search ended in, which all the methods share. In 76 such layers a second search moved it by a mean 22% (0.24 eV) in r²SCAN+rVV10, and by up to 2 eV, with a change of sign. It moved 78 plain overlayers' shifts by a mean 4%, and seven of those by 0.05 to 0.5 eV."}], "members": [{"member": "0.9 per nm², or 1/4 for each (1×1) cell of the unreconstructed face", "note": "Its own record lists a doubt.", "r²SCAN+rVV10": 0.03, "RPBE": 0.04, "rev-vdW-DF2": 0.02, "HSE06": 0.05}, {"member": "1.9 per nm², or 1/2 for each (1×1) cell of the unreconstructed face", "note": "Its own record lists a doubt.", "r²SCAN+rVV10": 0.18, "RPBE": 0.18, "rev-vdW-DF2": 0.16, "HSE06": 0.2}, {"member": "3.8 per nm², or 1 for each (1×1) cell of the unreconstructed face", "note": "Its own record lists a doubt.", "r²SCAN+rVV10": 0.2, "RPBE": 0.21, "rev-vdW-DF2": 0.16, "HSE06": 0.25}, {"member": "5.7 per nm², or 3/2 for each (1×1) cell of the unreconstructed face", "note": "Its own record lists a doubt.", "r²SCAN+rVV10": -0.15, "RPBE": -0.12, "rev-vdW-DF2": -0.17, "HSE06": -0.11}, {"member": "7.6 per nm², or 2 for each (1×1) cell of the unreconstructed face", "note": "Its own record lists a doubt.", "r²SCAN+rVV10": -0.33, "RPBE": -0.3, "rev-vdW-DF2": -0.35, "HSE06": -0.3}], "agreement": {"margin": 0.03, "all methods": {"on_each_member's_sign": {"agree": 4, "disagree": 0, "too_close_to_tell": 1}, "on_each_pair's_order": {"agree": 9, "disagree": 0, "too_close_to_tell": 1}}, "RPBE against r²SCAN+rVV10": {"on_each_member's_sign": {"agree": 4, "disagree": 0, "too_close_to_tell": 1}, "on_each_pair's_order": {"agree": 9, "disagree": 0, "too_close_to_tell": 1}, "mean_difference": 0.016, "mean_absolute_difference_as_percent_of_the_mean_size": 9.0, "mean_absolute_difference_in_changes_between_members_as_percent_of_their_mean_size": 5.8}, "rev-vdW-DF2 against r²SCAN+rVV10": {"on_each_member's_sign": {"agree": 4, "disagree": 0, "too_close_to_tell": 1}, "on_each_pair's_order": {"agree": 9, "disagree": 0, "too_close_to_tell": 1}, "mean_difference": -0.022, "mean_absolute_difference_as_percent_of_the_mean_size": 12.4, "mean_absolute_difference_in_changes_between_members_as_percent_of_their_mean_size": 4.3}, "HSE06 against r²SCAN+rVV10": {"on_each_member's_sign": {"agree": 4, "disagree": 0, "too_close_to_tell": 1}, "on_each_pair's_order": {"agree": 9, "disagree": 0, "too_close_to_tell": 1}, "mean_difference": 0.032, "mean_absolute_difference_as_percent_of_the_mean_size": 18.0, "mean_absolute_difference_in_changes_between_members_as_percent_of_their_mean_size": 5.8}}}, {"quantity": "the energy to take off HfF₄(g), in eV", "methods_and_checks": ["r²SCAN+rVV10. Each value is one local removal from the lowest structure that a search found, with ligands from within 5 Å. What stays behind was only relaxed, so a value is an upper bound, and can jump by several eV between members with the atom that was within reach and how well its hole heals. All the methods share those structures, so their agreement doesn't make such a jump a trend in etching. None has been checked against a measurement. RPBE, rev-vdW-DF2 and HSE06 are single points on the r²SCAN+rVV10 structures and lattice, and of those only rev-vdW-DF2 has dispersion. The cell keeps the untreated lattice, so a modified layer can be strained. Energies have no zero-point, thermal or spin–orbit terms, and none is a barrier."], "members": [{"member": "0.9 per nm², or 1/4 for each (1×1) cell of the unreconstructed face", "note": "Bonds cut: 4 Hf–O and 5 Hf–F. It had 2 of its 4 ligands, and took 2 from other atoms. Its own record lists a doubt.", "r²SCAN+rVV10": 5.5, "RPBE": 2.51, "rev-vdW-DF2": 4.51, "HSE06": 4.2}, {"member": "1.9 per nm², or 1/2 for each (1×1) cell of the unreconstructed face", "note": "Bonds cut: 4 Hf–O and 3 Hf–F. It had 3 of its 4 ligands, and took 1 from other atoms. Its own record lists a doubt.", "r²SCAN+rVV10": 5.54, "RPBE": 2.35, "rev-vdW-DF2": 4.55, "HSE06": 4.17}, {"member": "3.8 per nm², or 1 for each (1×1) cell of the unreconstructed face", "note": "Bonds cut: 3 Hf–F and 4 Hf–O. It had 3 of its 4 ligands, and took 1 from other atoms. Its own record lists a doubt.", "r²SCAN+rVV10": 5.8, "RPBE": 2.55, "rev-vdW-DF2": 4.8, "HSE06": 4.41}, {"member": "5.7 per nm², or 3/2 for each (1×1) cell of the unreconstructed face", "note": "Bonds cut: 3 Hf–O and 3 Hf–F. It had 4 of its 4 ligands already. Its own record lists a doubt.", "r²SCAN+rVV10": 4.87, "RPBE": 1.32, "rev-vdW-DF2": 3.82, "HSE06": 3.28}, {"member": "7.6 per nm², or 2 for each (1×1) cell of the unreconstructed face", "note": "Bonds cut: 3 Hf–F and 3 Hf–O. It had 4 of its 4 ligands already. Its own record lists a doubt.", "r²SCAN+rVV10": 4.92, "RPBE": 1.35, "rev-vdW-DF2": 3.89, "HSE06": 3.24}], "agreement": {"margin": 0.03, "all methods": {"on_each_member's_sign": {"agree": 5, "disagree": 0}, "on_each_pair's_order": {"agree": 8, "disagree": 2}}, "RPBE against r²SCAN+rVV10": {"on_each_member's_sign": {"agree": 5, "disagree": 0}, "on_each_pair's_order": {"agree": 8, "disagree": 1, "too_close_to_tell": 1}, "mean_difference": -3.31, "mean_absolute_difference_as_percent_of_the_mean_size": 62.1, "mean_absolute_difference_in_changes_between_members_as_percent_of_their_mean_size": 61.3}, "rev-vdW-DF2 against r²SCAN+rVV10": {"on_each_member's_sign": {"agree": 5, "disagree": 0}, "on_each_pair's_order": {"agree": 10, "disagree": 0}, "mean_difference": -1.01, "mean_absolute_difference_as_percent_of_the_mean_size": 19.0, "mean_absolute_difference_in_changes_between_members_as_percent_of_their_mean_size": 6.5}, "HSE06 against r²SCAN+rVV10": {"on_each_member's_sign": {"agree": 5, "disagree": 0}, "on_each_pair's_order": {"agree": 8, "disagree": 1, "too_close_to_tell": 1}, "mean_difference": -1.47, "mean_absolute_difference_as_percent_of_the_mean_size": 27.5, "mean_absolute_difference_in_changes_between_members_as_percent_of_their_mean_size": 39.5}}}, {"quantity": "the energy to take off H₂O(g), in eV", "methods_and_checks": ["r²SCAN+rVV10. Each value is one local removal from the lowest structure that a search found, with ligands from within 5 Å. What stays behind was only relaxed, so a value is an upper bound, and can jump by several eV between members with the atom that was within reach and how well its hole heals. All the methods share those structures, so their agreement doesn't make such a jump a trend in etching. None has been checked against a measurement. RPBE, rev-vdW-DF2 and HSE06 are single points on the r²SCAN+rVV10 structures and lattice, and of those only rev-vdW-DF2 has dispersion. The cell keeps the untreated lattice, so a modified layer can be strained. Energies have no zero-point, thermal or spin–orbit terms, and none is a barrier."], "members": [{"member": "1.9 per nm², or 1/2 for each (1×1) cell of the unreconstructed face", "note": "Bonds cut: 2 Hf–O and 1 O–H. It had 1 of its 2 ligands, and took 1 from other atoms. With the rest in its lowest known form it would be 1.54 eV in r²SCAN+rVV10. Its own record lists a doubt.", "r²SCAN+rVV10": 2.04, "RPBE": 1.07, "rev-vdW-DF2": 1.79, "HSE06": 1.7}, {"member": "3.8 per nm², or 1 for each (1×1) cell of the unreconstructed face", "note": "Bonds cut: 2 Hf–O and 1 O–H. It had 1 of its 2 ligands, and took 1 from other atoms. Its own record lists a doubt.", "r²SCAN+rVV10": 2.02, "RPBE": 1.06, "rev-vdW-DF2": 1.76, "HSE06": 1.69}, {"member": "5.7 per nm², or 3/2 for each (1×1) cell of the unreconstructed face", "note": "Bonds cut: 1 Hf–O. It had 2 of its 2 ligands already. Its own record lists a doubt.", "r²SCAN+rVV10": 1.2, "RPBE": 0.15, "rev-vdW-DF2": 0.96, "HSE06": 0.74}, {"member": "7.6 per nm², or 2 for each (1×1) cell of the unreconstructed face", "note": "Bonds cut: 1 Hf–O. It had 2 of its 2 ligands already. Its own record lists a doubt.", "r²SCAN+rVV10": 1.15, "RPBE": 0.28, "rev-vdW-DF2": 0.94, "HSE06": 0.72}], "agreement": {"margin": 0.03, "all methods": {"on_each_member's_sign": {"agree": 4, "disagree": 0}, "on_each_pair's_order": {"agree": 4, "disagree": 1, "too_close_to_tell": 1}}, "RPBE against r²SCAN+rVV10": {"on_each_member's_sign": {"agree": 4, "disagree": 0}, "on_each_pair's_order": {"agree": 4, "disagree": 1, "too_close_to_tell": 1}, "mean_difference": -0.962, "mean_absolute_difference_as_percent_of_the_mean_size": 60.1, "mean_absolute_difference_in_changes_between_members_as_percent_of_their_mean_size": 15.8}, "rev-vdW-DF2 against r²SCAN+rVV10": {"on_each_member's_sign": {"agree": 4, "disagree": 0}, "on_each_pair's_order": {"agree": 4, "disagree": 0, "too_close_to_tell": 2}, "mean_difference": -0.24, "mean_absolute_difference_as_percent_of_the_mean_size": 15.0, "mean_absolute_difference_in_changes_between_members_as_percent_of_their_mean_size": 4.6}, "HSE06 against r²SCAN+rVV10": {"on_each_member's_sign": {"agree": 4, "disagree": 0}, "on_each_pair's_order": {"agree": 4, "disagree": 0, "too_close_to_tell": 2}, "mean_difference": -0.39, "mean_absolute_difference_as_percent_of_the_mean_size": 24.3, "mean_absolute_difference_in_changes_between_members_as_percent_of_their_mean_size": 13.8}}}]}